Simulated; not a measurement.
{"material": "Pnma Ca₂Si(001) on R-3m Ba₂NF(10-11)", "family": "junctions of semiconductors and insulators", "design": {"substrate": "Ba2NF", "film": "Ca2Si", "fit": 1}, "method": "One abrupt interface between two stoichiometric slabs in vacuum, at 0 K, with the film strained to the substrate. Indices are on the axes of each space group's standard setting. Each crystal was relaxed beforehand in r²SCAN+rVV10 in VASP. The learned potential PET-MAD ranked its faces and endings, and with D3 chose the arrangement, and but for magnetic metals and some other magnets set the film's thinning and inner displacements and each slab's far face, which DFT holds as they are. r²SCAN+rVV10 in our DFT code (PAW, 480 eV, dipole correction) relaxed up to 6 Å on each side of the interface, and the same atoms of each slab alone, for up to three pairs of endings. The values are those of the pair with the highest work of separation less the cost of its two cuts, which is the potential's less what the bare slabs gain in DFT. Band edges are those of the unstrained bulk crystals in HSE06, plus any spin–orbit shift from r²SCAN in VASP, lined up by the atoms' potentials in each slab's middle, and followed to the interface along any field there.", "check_against_measurements": {"summary": "The valence offsets were compared with published measurements on 103 pairs, whatever face was measured, and the conduction offsets on 40, many of them derived from measured gaps. They were 0.91 and 0.93 eV off (root mean square). Half of the valence offsets were within 0.38 eV, but 19 missed by over 1 eV, and the worst by 3.9 eV. Sorted afterwards, those with a face that is said to be made neutral by a partly filled plane, or with a warning of a field, did no better than predicting no change, and those with a gap of over 6 eV were about 1.2 eV off. The work and the dipole are unchecked. About a fifth of the library was added after this comparison: most of its magnets, ordered alloys and semimetals, every crystal of over 24 atoms, and those with Pr, Nd or a noble gas.", "properties": {"valence offset": {"bar": "missed, with a mean error in a change of 0.92 eV, against a bar of 0.35 and 1.76 for predicting no change", "least_change_taken_as_resolved": "0.95 eV"}, "conduction offset": {"bar": "missed, with a mean error in a change of 0.70 eV, against a bar of 0.35 and 1.42 for predicting no change", "least_change_taken_as_resolved": "0.95 eV"}}}, "known_limit": "Our DFT code often warns that a k-mesh, which is shifted off Γ, lacks the crystal's symmetry. For 107 bulk crystals with that warning, the HSE06 gaps were within 0.1 eV of VASP's. Its effect on the slabs is untested.", "warnings": ["Nothing tests how far the two crystals would react in time, or whether this interface could be grown. Other faces, endings or oxygen contents can give very different values."], "caution": "Some of these results are doubtful; see the notes after them.", "substrate": {"formula": "Ba2NF", "space_group": "R-3m", "lattice_lengths_A": [3.977, 3.977, 19.709], "face": "(10-11)", "cells_in_the_ending": 2, "outer_planes_before_relaxing": "F, Ba₂ at 0.8 Å, N₂ at 1.7 Å, Ba₂ at 2.6 Å", "on_the_relaxed_bare_face": "each element's outermost atom lies at a depth of 0.0 Å for F, 0.4 Å for Ba and 1.4 Å for N", "hse06_gap_eV": 1.84, "r2scan_rvv10_gap_without_spin_orbit_coupling_eV": 1.1, "spin_orbit_coupling_included": true, "bare_ionisation_energy_eV": 2.62, "bare_electron_affinity_eV": 0.78}, "film": {"formula": "Ca2Si", "space_group": "Pnma", "lattice_lengths_A": [7.59, 4.809, 8.998], "face": "(001)", "cells_in_the_ending": 1, "outer_planes_before_relaxing": "Ca, CaSi at 0.8 Å, CaSi at 2.4 Å", "on_the_relaxed_bare_face": "each element's outermost atom lies at a depth of 0.0 Å for Ca and 0.6 Å for Si", "note": "The lattice lengths are the unstrained crystal's, and the bare levels the strained film's.", "hse06_gap_eV": 0.68, "r2scan_rvv10_gap_without_spin_orbit_coupling_eV": 0.5, "spin_orbit_coupling_included": false, "bare_ionisation_energy_eV": 2.74, "bare_electron_affinity_eV": 2.06}, "fit": "3 cells of Ca₂Si(001) on 4 of Ba₂NF(10-11), with [1-10] along [2-31-1], in 106.1 Å² and 202 atoms; the film is strained by +0.4% and −3.5% in the plane and +1.4% along its normal", "values": {"valence_offset_eV": 1.77, "conduction_offset_eV": 0.61, "work_of_separation_J_per_m2": 1.0, "shortest_distance_across_A": 2.21, "interface_dipole_eV": 1.89, "alignment": "staggered (type II), with the lower conduction edge in Ba₂NF and the higher valence edge in Ca₂Si"}, "standard_errors": {"valence_offset_eV": 0.2, "conduction_offset_eV": 0.2, "interface_dipole_eV": 0.2}, "definitions": {"valence_offset_eV": "The film's valence edge less the substrate's.", "conduction_offset_eV": "The film's conduction edge less the substrate's.", "work_of_separation_J_per_m2": "The energy to part the interface into two relaxed slabs, with the film still strained.", "shortest_distance_across_A": "The shortest distance between an atom of the substrate and one of the film.", "interface_dipole_eV": "How far joining raises the film's levels against the substrate's, from where a common vacuum level puts them.", "standard_errors": "Rough allowances for tied endings, a field in a slab, charge in r²SCAN's bands or a semimetal's gap on the k-mesh. They aren't statistical, and leave out the method's own error."}, "search": ["the learned potential PET-MAD, with D3's dispersion, relaxed 32 placings, and has a work of separation of 1.15 J/m² for this one", "Ba₂NF(10-11) is made neutral by a partly filled outer plane, and ends, before relaxing and in 2 cells of its face, in F, Ba₂ at 0.8 Å, N₂ at 1.7 Å, Ba₂ at 2.6 Å", "Ca₂Si ends, before relaxing and in one cell of its face, in Ca, CaSi at 0.8 Å, CaSi at 2.4 Å"], "other_endings": [], "bonding": "shortest distance across 2.21 Å (Ca–F, the film's atom first); contacts within 1.17 times their covalent radii and 0.7 Å of both atoms' shortest: Ca–F 4.7 per nm² at 2.21–2.55 Å, Ca–N 4.7 per nm² at 2.34–2.74 Å, Si–Ba 6.6 per nm² at 3.19–3.75 Å, Ca–Ba 0.9 per nm² at 3.80 Å", "structure": {"cell_A": [[-5.965, -6.669, 0.0], [9.942, -6.669, 0.0], [0.0, 0.0, 60.48]], "symbols": "F Ba Ba N N Ba Ba F F Ba Ba N N Ba Ba F F Ba Ba N N Ba Ba F F Ba Ba N N Ba Ba F F Ba Ba N N Ba Ba F F Ba Ba N N Ba Ba F F Ba Ba N N Ba Ba F F Ba Ba N N Ba Ba F F Ba Ba N N Ba Ba F F Ba Ba N N Ba Ba F F Ba Ba N N Ba Ba F F Ba Ba N N Ba Ba F F Ba Ba N N Ba Ba F F Ba Ba N N Ba Ba F Ca Si Ca Ca Si Ca Ca Si Ca Ca Si Ca Ca Si Ca Ca Si Ca Ca Si Ca Ca Si Ca Ca Si Ca Ca Si Ca Ca Si Ca Ca Si Ca Ca Si Ca Ca Si Ca Ca Si Ca Ca Si Ca Ca Si Ca Ca Si Ca Ca Si Ca Ca Si Ca Ca Si Ca Ca Si Ca Ca Si Ca Ca Si Ca Ca Si Ca Ca Si Ca Ca Si Ca Ca Si Ca Ca Si Ca Ca Si Ca", "substrate_atoms": 112, "positions_from_the_learned_potential_A": [[7.97, -6.8, 7.36], [3.89, -11.68, 7.76], [-1.88, -5.05, 7.73], [5.96, -10.33, 8.84], [-0.02, -3.72, 8.72], [7.93, -8.54, 9.32], [4.0, -8.57, 9.53], [4.0, -13.18, 10.13], [-2.0, -6.55, 10.1], [-3.96, -4.63, 11.15], [-0.03, -4.61, 11.19], [-1.96, -2.91, 12.13], [3.97, -9.57, 11.96], [-0.0, -1.29, 12.89], [5.97, -7.96, 12.89], [-3.98, -6.0, 13.72], [-0.0, -6.0, 13.72], [-1.99, -4.05, 14.54], [3.98, -10.72, 14.54], [-0.0, -2.37, 15.41], [5.97, -9.04, 15.41], [3.98, -7.36, 16.29], [7.95, -7.36, 16.29], [-1.99, -5.41, 17.11], [3.98, -12.08, 17.11], [0.0, -3.46, 17.93], [5.97, -10.12, 17.93], [3.98, -8.45, 18.81], [7.95, -8.45, 18.81], [5.97, -6.77, 19.68], [-0.0, -0.1, 19.68], [-0.0, -4.82, 20.5], [-3.98, -4.82, 20.5], [3.98, -9.53, 21.33], [-1.99, -2.86, 21.33], [5.97, -7.85, 22.2], [-0.0, -1.19, 22.2], [-0.0, -6.18, 23.07], [-3.98, -6.18, 23.07], [3.98, -10.89, 23.89], [-1.99, -4.22, 23.89], [5.97, -8.94, 24.72], [0.0, -2.27, 24.72], [7.99, -7.29, 25.72], [3.91, -7.22, 25.72], [4.11, -12.38, 26.52], [-2.01, -5.59, 26.45], [5.83, -10.22, 27.22], [0.03, -3.7, 27.14], [7.97, -8.56, 28.1], [3.98, -8.36, 28.05], [3.12, -6.81, 30.87], [6.02, -6.86, 28.88], [-3.3, -5.94, 30.35], [0.83, -5.18, 31.27], [4.07, -9.93, 30.78], [0.01, -6.8, 7.36], [1.9, -5.02, 7.76], [6.07, -5.05, 7.73], [3.97, -3.66, 8.84], [1.97, -10.39, 8.72], [-0.02, -8.54, 9.32], [2.01, -1.9, 9.53], [2.01, -6.52, 10.13], [5.95, -6.55, 10.1], [4.0, -4.63, 11.15], [1.96, -11.28, 11.19], [0.03, -9.58, 12.13], [1.98, -2.9, 11.96], [1.99, -7.96, 12.89], [-1.99, -7.96, 12.89], [3.98, -6.0, 13.72], [7.95, -6.0, 13.72], [5.97, -4.05, 14.54], [1.99, -4.05, 14.54], [1.99, -9.04, 15.41], [-1.99, -9.04, 15.41], [-3.98, -7.36, 16.29], [-0.0, -7.36, 16.29], [5.97, -5.41, 17.11], [1.99, -5.41, 17.11], [1.99, -10.12, 17.93], [3.98, -3.46, 17.93], [1.99, -1.78, 18.81], [-0.0, -8.45, 18.81], [-1.99, -6.77, 19.68], [1.99, -6.77, 19.68], [1.99, -11.49, 20.5], [3.98, -4.82, 20.5], [1.99, -2.86, 21.33], [0.0, -9.53, 21.33], [-1.99, -7.85, 22.2], [1.99, -7.85, 22.2], [7.95, -6.18, 23.07], [3.98, -6.18, 23.07], [1.99, -4.22, 23.89], [5.97, -4.22, 23.89], [-1.99, -8.94, 24.72], [1.99, -8.94, 24.72], [0.16, -7.22, 25.75], [-4.03, -7.34, 25.53], [1.95, -5.53, 26.32], [6.04, -5.64, 26.45], [4.1, -3.63, 27.58], [2.06, -10.33, 27.29], [-0.18, -8.24, 28.33], [1.88, -1.87, 28.15], [-0.07, -0.23, 29.33], [-2.14, -6.91, 28.52], [4.59, -4.91, 29.99], [2.24, -11.82, 29.6], [1.51, -2.47, 30.97], [0.21, -2.72, 53.12], [-4.87, -6.7, 52.48], [6.58, -8.05, 52.44], [2.59, -2.0, 50.95], [-1.84, -3.34, 50.74], [9.39, -7.2, 50.05], [5.73, -8.32, 48.75], [1.77, -2.24, 48.12], [-1.15, -3.14, 47.78], [-5.54, -6.9, 46.45], [7.45, -7.79, 46.11], [-2.5, -8.39, 45.49], [-0.18, -2.84, 44.18], [-4.81, -6.68, 43.56], [6.73, -8.0, 43.22], [2.5, -2.02, 41.89], [-1.87, -3.35, 41.55], [9.4, -7.2, 40.93], [5.75, -8.31, 39.61], [1.77, -2.24, 39.0], [-1.15, -3.14, 38.66], [-5.54, -6.9, 37.33], [7.45, -7.79, 36.99], [-2.48, -8.42, 36.32], [-0.16, -2.88, 35.02], [-4.85, -6.75, 34.37], [6.81, -8.03, 34.12], [2.65, -2.12, 32.84], [-2.16, -3.4, 32.28], [-0.41, -1.11, 31.5], [1.53, -7.17, 53.12], [2.42, -4.47, 52.48], [-2.04, -5.83, 52.44], [3.92, -6.44, 50.95], [-0.52, -7.79, 50.74], [0.77, -4.98, 50.05], [-2.88, -6.09, 48.75], [3.1, -6.69, 48.12], [0.18, -7.59, 47.78], [1.75, -4.67, 46.45], [-1.16, -5.57, 46.11], [4.79, -6.17, 45.49], [1.15, -7.28, 44.18], [2.48, -4.46, 43.56], [-1.89, -5.78, 43.22], [3.83, -6.47, 41.89], [-0.55, -7.8, 41.55], [0.78, -4.98, 40.93], [-2.86, -6.09, 39.61], [3.1, -6.69, 39.0], [0.18, -7.59, 38.66], [1.75, -4.67, 37.33], [-1.16, -5.57, 36.99], [4.82, -6.16, 36.37], [1.07, -7.22, 35.09], [2.47, -4.41, 34.54], [-1.97, -5.77, 33.99], [5.62, -7.97, 30.89], [-0.61, -7.82, 32.43], [3.87, -6.34, 33.01], [2.86, -11.61, 53.12], [3.75, -8.92, 52.48], [5.25, -3.61, 52.44], [5.24, -10.89, 50.95], [6.78, -5.57, 50.74], [2.1, -9.42, 50.05], [4.41, -3.87, 48.75], [4.42, -11.13, 48.12], [7.47, -5.36, 47.78], [3.08, -9.12, 46.45], [0.16, -10.02, 46.11], [6.12, -10.62, 45.49], [2.47, -11.73, 44.18], [3.81, -8.9, 43.56], [-0.56, -10.23, 43.22], [5.15, -10.92, 41.89], [6.75, -5.58, 41.55], [2.11, -9.42, 40.93], [4.43, -3.86, 39.61], [4.42, -11.13, 39.0], [7.47, -5.36, 38.66], [3.08, -9.12, 37.33], [0.16, -10.02, 36.99], [6.11, -10.61, 36.33], [2.47, -11.78, 35.09], [3.82, -8.84, 34.52], [-0.42, -10.2, 34.04], [4.86, -10.9, 32.77], [6.91, -5.59, 32.55], [2.2, -8.79, 31.8]], "relaxed_positions_A": [[7.97, -6.8, 7.36], [3.89, -11.68, 7.76], [-1.88, -5.05, 7.73], [5.96, -10.33, 8.84], [-0.02, -3.72, 8.72], [7.93, -8.54, 9.32], [4.0, -8.57, 9.53], [4.0, -13.18, 10.13], [-2.0, -6.55, 10.1], [-3.96, -4.63, 11.15], [-0.03, -4.61, 11.19], [-1.96, -2.91, 12.13], [3.97, -9.57, 11.96], [0.0, -1.29, 12.89], [5.97, -7.96, 12.89], [-3.98, -6.0, 13.72], [0.0, -6.0, 13.72], [-1.99, -4.05, 14.54], [3.98, -10.72, 14.54], [0.0, -2.37, 15.41], [5.97, -9.04, 15.41], [3.98, -7.36, 16.29], [7.95, -7.36, 16.29], [-1.99, -5.41, 17.11], [3.98, -12.08, 17.11], [0.0, -3.46, 17.93], [5.97, -10.12, 17.93], [3.98, -8.45, 18.81], [7.95, -8.45, 18.81], [5.97, -6.77, 19.68], [0.0, -0.1, 19.68], [0.0, -4.82, 20.5], [-3.98, -4.82, 20.5], [3.98, -9.53, 21.33], [-1.99, -2.86, 21.33], [5.97, -7.85, 22.2], [0.0, -1.19, 22.2], [0.0, -6.18, 23.07], [-3.98, -6.18, 23.07], [3.98, -10.89, 23.89], [-1.99, -4.22, 23.89], [5.97, -8.94, 24.72], [0.0, -2.27, 24.72], [7.97, -7.27, 25.62], [3.89, -7.19, 25.67], [4.14, -12.37, 26.52], [-1.99, -5.57, 26.45], [5.78, -10.2, 27.17], [0.04, -3.68, 27.08], [7.96, -8.58, 28.1], [3.97, -8.34, 28.09], [3.18, -6.85, 30.81], [6.01, -6.89, 28.81], [-3.22, -6.01, 30.41], [0.83, -5.16, 31.28], [4.06, -9.95, 30.74], [0.01, -6.8, 7.36], [1.9, -5.02, 7.76], [6.07, -5.05, 7.73], [3.97, -3.66, 8.84], [1.97, -10.39, 8.72], [-0.02, -8.54, 9.32], [2.01, -1.9, 9.53], [2.01, -6.52, 10.13], [5.95, -6.55, 10.1], [4.0, -4.63, 11.15], [1.96, -11.28, 11.19], [0.03, -9.58, 12.13], [1.98, -2.9, 11.96], [1.99, -7.96, 12.89], [-1.99, -7.96, 12.89], [3.98, -6.0, 13.72], [7.95, -6.0, 13.72], [5.97, -4.05, 14.54], [1.99, -4.05, 14.54], [1.99, -9.04, 15.41], [-1.99, -9.04, 15.41], [-3.98, -7.36, 16.29], [0.0, -7.36, 16.29], [5.97, -5.41, 17.11], [1.99, -5.41, 17.11], [1.99, -10.12, 17.93], [3.98, -3.46, 17.93], [1.99, -1.78, 18.81], [0.0, -8.45, 18.81], [-1.99, -6.77, 19.68], [1.99, -6.77, 19.68], [1.99, -11.49, 20.5], [3.98, -4.82, 20.5], [1.99, -2.86, 21.33], [0.0, -9.53, 21.33], [-1.99, -7.85, 22.2], [1.99, -7.85, 22.2], [7.95, -6.18, 23.07], [3.98, -6.18, 23.07], [1.99, -4.22, 23.89], [5.97, -4.22, 23.89], [-1.99, -8.94, 24.72], [1.99, -8.94, 24.72], [0.14, -7.18, 25.67], [-4.03, -7.32, 25.47], [1.98, -5.51, 26.32], [6.05, -5.62, 26.44], [4.13, -3.62, 27.48], [2.07, -10.34, 27.19], [-0.17, -8.27, 28.33], [1.86, -1.89, 28.21], [-0.1, -0.28, 29.23], [-2.13, -6.96, 28.47], [4.59, -4.94, 29.95], [2.28, -11.8, 29.54], [1.51, -2.4, 30.96], [0.21, -2.71, 53.11], [-4.87, -6.69, 52.48], [6.57, -8.05, 52.44], [2.59, -1.99, 50.95], [-1.84, -3.34, 50.74], [9.39, -7.19, 50.04], [5.73, -8.31, 48.75], [1.77, -2.24, 48.12], [-1.15, -3.13, 47.78], [-5.54, -6.89, 46.45], [7.45, -7.79, 46.11], [-2.5, -8.39, 45.49], [-0.18, -2.83, 44.17], [-4.81, -6.67, 43.55], [6.72, -8.0, 43.22], [2.5, -2.02, 41.88], [-1.87, -3.35, 41.55], [9.4, -7.19, 40.93], [5.75, -8.3, 39.61], [1.77, -2.24, 38.99], [-1.15, -3.13, 38.66], [-5.54, -6.89, 37.32], [7.45, -7.79, 36.98], [-2.49, -8.42, 36.36], [-0.16, -2.88, 35.02], [-4.87, -6.74, 34.34], [6.81, -8.02, 34.1], [2.64, -2.13, 32.84], [-2.16, -3.39, 32.2], [-0.42, -1.09, 31.49], [1.53, -7.16, 53.11], [2.42, -4.47, 52.48], [-2.04, -5.82, 52.44], [3.91, -6.44, 50.95], [-0.52, -7.78, 50.74], [0.77, -4.97, 50.04], [-2.89, -6.09, 48.75], [3.09, -6.68, 48.12], [0.17, -7.58, 47.78], [1.75, -4.67, 46.45], [-1.17, -5.56, 46.11], [4.79, -6.16, 45.49], [1.14, -7.28, 44.17], [2.48, -4.45, 43.55], [-1.89, -5.78, 43.22], [3.82, -6.46, 41.88], [-0.55, -7.79, 41.55], [0.78, -4.97, 40.93], [-2.87, -6.08, 39.61], [3.09, -6.68, 38.99], [0.17, -7.58, 38.66], [1.75, -4.67, 37.32], [-1.17, -5.56, 36.98], [4.8, -6.16, 36.41], [1.07, -7.21, 35.08], [2.49, -4.41, 34.55], [-1.99, -5.76, 34.0], [5.67, -7.98, 30.89], [-0.61, -7.8, 32.37], [3.86, -6.34, 32.99], [2.86, -11.61, 53.11], [3.74, -8.91, 52.48], [5.25, -3.6, 52.44], [5.24, -10.88, 50.95], [6.77, -5.56, 50.74], [2.1, -9.42, 50.04], [4.4, -3.86, 48.75], [4.42, -11.13, 48.12], [7.46, -5.36, 47.78], [3.08, -9.11, 46.45], [0.16, -10.01, 46.11], [6.12, -10.61, 45.49], [2.47, -11.72, 44.17], [3.8, -8.9, 43.55], [-0.57, -10.22, 43.22], [5.15, -10.91, 41.88], [6.74, -5.57, 41.55], [2.11, -9.42, 40.93], [4.42, -3.86, 39.61], [4.42, -11.13, 38.99], [7.46, -5.36, 38.66], [3.08, -9.11, 37.32], [0.16, -10.01, 36.98], [6.09, -10.6, 36.38], [2.47, -11.76, 35.07], [3.82, -8.83, 34.5], [-0.43, -10.2, 34.03], [4.84, -10.88, 32.75], [6.93, -5.58, 32.47], [2.2, -8.81, 31.77]], "largest_force_eV_per_A": 0.079}, "notes_on_the_results": {"warnings": ["The slab of Ba₂NF carries a field, by which its levels are put 0.27 eV lower at the interface than in its middle. The values are less sure for that.", "Ba₂NF's bare levels, and so the dipole, are those of its partly filled plane, and may be far from a real surface's. So may the line-up, where the crystals hardly bond.", "In r²SCAN's narrower gaps the two crystals' bands overlap, so charge that passes between them may make the offsets too small.", "The joined cell has rearranged, moving an atom of N in Ba₂NF by 2.2 Å and an atom of Ca in Ca₂Si by 3.6 Å, and another search could end elsewhere.", "The crystals have begun to react or mix, and the values include that. These atoms have lost at least half of their shortest bonds to their own crystal, and are bonded to the other: 1 Ba of Ba₂NF (from F to Si)."]}, "run_times": ["structure search with the learned potential PET-MAD and D3 (202 atoms): 319 s on 16 vCPUs (Intel Xeon).", "r²SCAN+rVV10 potentials and edges of a bulk crystal in our DFT code, 2 runs (4 to 12 atoms): 5 to 7 s each on 16 vCPUs (AMD EPYC).", "HSE06 band edges of a bulk crystal in our DFT code, 2 runs (4 to 12 atoms): 5 to 19 s each on 16 vCPUs (AMD EPYC, Intel Xeon).", "r²SCAN+rVV10 relaxation of a slab in our DFT code, 3 runs (90 to 202 atoms): 97 to 918 s each on 16 vCPUs (AMD EPYC, Intel Xeon).", "r²SCAN+rVV10 single point of a slab in our DFT code, 3 runs (90 to 202 atoms): 41 to 752 s each on 16 vCPUs (AMD EPYC)."]}